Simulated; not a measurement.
{"material": "Fd-3m ZrMo₂(110) on P4₂/mnm TiO₂(100)", "family": "metals on semiconductors and insulators", "design": {"substrate": "TiO2", "film": "ZrMo2", "fit": 1}, "method": "One abrupt interface between two stoichiometric slabs in vacuum, at 0 K, with the film strained to the substrate. Indices are on the axes of each space group's standard setting. Each crystal was relaxed beforehand in r²SCAN+rVV10 in VASP. The learned potential PET-MAD ranked its faces and endings, and with D3 chose the arrangement, and but for magnetic metals and some other magnets set the film's thinning and inner displacements and each slab's far face, which DFT holds as they are. r²SCAN+rVV10 in our DFT code (PAW, 480 eV, dipole correction) relaxed up to 6 Å on each side of the interface, and the same atoms of each slab alone, for up to three pairs of endings. The values are those of the pair with the highest work of separation less the cost of its two cuts, which is the potential's less what the bare slabs gain in DFT. Band edges are those of the unstrained bulk crystals in HSE06, plus any spin–orbit shift from r²SCAN in VASP, lined up by the atoms' potentials in each slab's middle, and followed to the interface along any field there.", "check_against_measurements": {"summary": "The barriers were compared with published measurements on 249 pairs, whatever face was measured and with a pair's two barriers related by its measured gap, and were 0.45 eV off for electrons and 0.53 for holes (root mean square), with the largest misses on wide gaps. Their differences between two substrates under one metal beat predicting none, though for electrons only narrowly without the gaps of over 5 eV, but those between two metals on one substrate didn't: they were 0.44 eV off against 0.38, though 70% of those measured at 0.2 eV or more had the right sign. The works were compared with those of 62 pairs, mostly from liquid drops on ceramics or glass and then raised by 28% (the median by which the solid metals' calculated surface energies exceed their liquids' measured surface tensions), and were 0.76 J/m² too high on average, most of all on nitrides, SiC and diamond, and their differences were worse than predicting none (1.04 against 0.54 J/m²). The dipole is unchecked. Where two metals' barriers were calculated to differ by 0.65 eV or more, the measured difference was typically a third of that, so a ranking of metals is the calculation's, and may not hold in real contacts. The 25 electron barriers that were calculated at 0.6 eV or less, with 1.5 eV or more for holes, were 0.5 eV too low on average. About a fifth of the library was added after this comparison: most of its magnets, ordered alloys and semimetals, every crystal of over 24 atoms, and those with Pr, Nd or a noble gas. Eleven electron barriers with those metals, seven of them Cr's, were then 0.77 eV off, or 0.43 without Cr on BN, which was 2.2 eV too low. Three more were stopped unfinished.", "properties": {"electron barrier": {"bar": "missed, with an error in a change of substrate of 0.63 eV, against a bar of 0.40 and 1.31 for predicting no change", "least_change_taken_as_resolved": "0.65 eV"}, "hole barrier": {"bar": "missed, with an error in a change of substrate of 0.80 eV, against a bar of 0.40 and 1.71 for predicting no change", "least_change_taken_as_resolved": "0.8 eV"}}, "failed": {"a barrier's change between two metals on one substrate": "an error of 0.44 eV, against a bar of 0.40 and 0.38 for predicting no change", "work of separation": "an error in a change of 1.04 J/m², against a bar of 0.45 and 0.54 for predicting no change"}}, "known_limit": "Against measurements of liquid metals on crystals with a gap, this method's works of separation did worse than predicting no change. They are those of ideal, clean faces, and can be many times the measured ones, above all on diamond, SiC and nitrides.", "warnings": ["Nothing tests how far the two crystals would react in time, or whether this interface could be grown. Other faces, endings or oxygen contents can give very different values."], "caution": "Some of these results are doubtful; see the notes after them.", "substrate": {"formula": "TiO2", "space_group": "P4_2/mnm", "lattice_lengths_A": [4.587, 4.587, 2.957], "face": "(100)", "cells_in_the_ending": 1, "outer_planes_before_relaxing": "O, Ti at 0.9 Å, O at 1.8 Å, O at 2.3 Å", "on_the_relaxed_bare_face": "each element's outermost atom lies at a depth of 0.0 Å for O and 1.0 Å for Ti", "hse06_gap_eV": 3.37, "r2scan_rvv10_gap_without_spin_orbit_coupling_eV": 2.21, "spin_orbit_coupling_included": false, "bare_ionisation_energy_eV": 8.38, "bare_electron_affinity_eV": 5.0}, "film": {"formula": "ZrMo2", "space_group": "Fd-3m", "lattice_lengths_A": [7.587, 7.587, 7.587], "face": "(110)", "cells_in_the_ending": 1, "outer_planes_before_relaxing": "Mo₂, Zr₂Mo₂ at 1.3 Å, Mo₂ at 2.7 Å", "on_the_relaxed_bare_face": "each element's outermost atom lies at a depth of 0.0 Å for Mo and 1.2 Å for Zr", "note": "The lattice lengths are the unstrained crystal's, and the bare levels the strained film's.", "bare_work_function_eV": 3.9}, "fit": "1 cell of ZrMo₂(110) on 3 of TiO₂(100), with [1-10] along [01-1], in 40.7 Å² and 102 atoms; the film is strained by +4.7% and −4.5% in the plane and +0.5% along its normal", "values": {"electron_barrier_eV": 0.44, "hole_barrier_eV": 2.94, "work_of_separation_J_per_m2": 2.7, "shortest_distance_across_A": 1.99, "interface_dipole_eV": -1.54}, "standard_errors": {"work_of_separation_J_per_m2": 0.02, "electron_barrier_eV": 0.2, "hole_barrier_eV": 0.2, "interface_dipole_eV": 0.23, "shortest_distance_across_A": 0.08}, "definitions": {"electron_barrier_eV": "The substrate's conduction edge less the Fermi level.", "hole_barrier_eV": "The Fermi level less the substrate's valence edge.", "work_of_separation_J_per_m2": "The energy to part the interface into two relaxed slabs, with the film still strained.", "shortest_distance_across_A": "The shortest distance between an atom of the substrate and one of the film.", "interface_dipole_eV": "How far joining raises the film's levels against the substrate's, from where a common vacuum level puts them.", "standard_errors": "Rough allowances for tied endings, a field in a slab, charge in r²SCAN's bands or a semimetal's gap on the k-mesh. They aren't statistical, and leave out the method's own error."}, "search": ["the learned potential PET-MAD, with D3's dispersion, relaxed 32 placings of 3 pairs of endings, and has a work of separation of 2.79 J/m² for this one", "TiO₂ ends, before relaxing and in one cell of its face, in O, Ti at 0.9 Å, O at 1.8 Å, O at 2.3 Å", "ZrMo₂ ends, before relaxing and in one cell of its face, in Mo₂, Zr₂Mo₂ at 1.3 Å, Mo₂ at 2.7 Å"], "other_endings": ["in the same DFT with ZrMo₂ ending in Mo, Zr₂Mo₂ at 1.3 Å, Mo₂ at 2.7 Å (the cut goes through a plane of Mo₂, and leaves it partly filled, with Mo), which ranks 0.01 J/m² behind: electron barrier 0.45 eV, hole barrier 2.93 eV, dipole −1.31 eV and work of separation 2.69 J/m², with a bare work function of 4.14 eV for ZrMo₂ and Mo–O nearest across (its joined cell's furthest atom, of O, moved 0.52 Å; less sure, for charge in r²SCAN's own bands)", "in the same DFT with ZrMo₂ ending in Zr₂Mo₂, Mo₂ at 1.3 Å, Zr₂Mo₂ at 2.7 Å, which ranks 0.04 J/m² behind: electron barrier 0.46 eV, hole barrier 2.92 eV, dipole −1.46 eV and work of separation 2.65 J/m², with a bare work function of 4.00 eV for ZrMo₂ and Mo–O nearest across (its joined cell's furthest atom, of O, moved 0.37 Å; less sure, for charge in r²SCAN's own bands)", "another pair of endings ties with the first, in this ranking or in the potential's alone, so its values could have come first"], "bonding": "shortest distance across 1.99 Å (Mo–O, the film's atom first); contacts within 1.17 times their covalent radii and 0.7 Å of both atoms' shortest: Mo–O 14.7 per nm² at 1.99–2.33 Å, Zr–O 4.9 per nm² at 2.10–2.18 Å, Mo–Ti 7.4 per nm² at 2.62–3.13 Å", "structure": {"cell_A": [[2.957, 4.587, 0.0], [-5.915, 4.587, 0.0], [0.0, 0.0, 44.8]], "symbols": "O Ti O O Ti O O Ti O O Ti O O Ti O O Ti O O Ti O O Ti O O Ti O O Ti O O Ti O O Ti O O Ti O O Ti O O Ti O O Ti O O Ti O O Ti O O Ti O O Ti O O Ti O O Ti O O Ti O O Ti O Zr Zr Mo Mo Mo Mo Zr Zr Mo Mo Mo Mo Zr Zr Mo Mo Mo Mo Zr Zr Mo Mo Mo Mo Zr Zr Mo Mo Mo Mo", "substrate_atoms": 72, "positions_from_the_learned_potential_A": [[-2.96, 6.3, 7.12], [-1.48, 6.8, 8.1], [-2.95, 8.0, 8.88], [-1.48, 5.59, 9.47], [-2.97, 4.55, 10.34], [-4.44, 3.74, 11.24], [-2.96, 6.04, 11.75], [-1.48, 6.88, 12.65], [-2.96, 7.78, 13.55], [-1.48, 5.49, 14.05], [-2.96, 4.59, 14.95], [-4.44, 3.69, 15.85], [-2.96, 5.98, 16.34], [-1.48, 6.88, 17.24], [-2.96, 7.78, 18.14], [-1.48, 5.49, 18.64], [-2.96, 4.59, 19.54], [-4.43, 3.67, 20.44], [-2.94, 5.91, 21.05], [-1.47, 7.04, 21.89], [-2.98, 7.84, 22.69], [-1.51, 5.73, 23.5], [-3.04, 4.64, 24.36], [-1.49, 7.99, 24.96], [-0.0, 1.71, 7.12], [-4.44, 6.8, 8.1], [0.0, 3.41, 8.88], [-4.44, 5.59, 9.47], [-2.97, 9.14, 10.34], [1.48, 3.74, 11.24], [0.0, 1.45, 11.75], [1.48, 2.29, 12.65], [-0.0, 3.19, 13.55], [-4.44, 5.49, 14.05], [0.0, 0.0, 14.95], [1.48, 3.69, 15.85], [-0.0, 1.4, 16.34], [1.48, 2.29, 17.24], [-0.0, 3.19, 18.14], [-4.44, 5.49, 18.64], [0.0, 0.0, 19.54], [1.48, 3.64, 20.44], [0.02, 1.33, 21.0], [-4.4, 6.84, 21.75], [-0.02, 3.21, 22.63], [-4.51, 5.73, 23.65], [-2.98, 9.07, 24.23], [1.29, 3.77, 24.98], [-0.0, 6.3, 7.12], [-1.48, 2.21, 8.1], [-2.95, 3.41, 8.88], [1.48, 5.59, 9.47], [-0.01, 4.55, 10.34], [-1.48, 3.74, 11.24], [0.0, 6.04, 11.75], [-1.48, 2.29, 12.65], [-2.96, 3.19, 13.55], [1.48, 5.49, 14.05], [-0.0, 4.59, 14.95], [-1.48, 3.69, 15.85], [0.0, 5.98, 16.34], [-1.48, 2.29, 17.24], [-2.96, 3.19, 18.14], [1.48, 5.49, 18.64], [-0.0, 4.59, 19.54], [-1.48, 3.64, 20.4], [-0.04, 5.9, 21.08], [-1.53, 2.31, 21.76], [-2.92, 3.29, 22.74], [1.57, 5.62, 23.31], [0.07, 4.63, 23.7], [-1.26, 3.99, 25.15], [1.32, 4.47, 37.59], [-1.74, 3.4, 37.58], [-3.16, 6.23, 37.68], [-4.65, 3.94, 37.52], [0.57, 1.65, 36.48], [-0.99, 6.21, 36.47], [-3.18, 4.54, 35.05], [-3.15, 7.9, 35.05], [-1.69, 1.63, 35.09], [-0.21, 3.92, 35.09], [-0.94, 6.21, 33.72], [0.51, 1.64, 33.72], [1.27, 4.51, 32.4], [-1.69, 3.34, 32.4], [-3.17, 6.22, 32.4], [-4.65, 3.93, 32.4], [0.53, 1.64, 31.05], [-0.95, 6.22, 31.05], [-3.16, 4.5, 29.73], [-3.16, 7.92, 29.7], [-1.68, 1.63, 29.72], [-0.2, 3.92, 29.72], [-0.92, 6.19, 28.42], [0.53, 1.64, 28.35], [1.37, 4.58, 27.01], [-1.7, 3.33, 27.09], [-3.15, 6.17, 27.1], [-4.62, 3.92, 26.98], [0.73, 1.95, 25.74], [-1.22, 6.11, 25.61]], "relaxed_positions_A": [[-2.96, 6.3, 7.12], [-1.48, 6.8, 8.1], [-2.95, 8.0, 8.88], [-1.48, 5.59, 9.47], [-2.97, 4.55, 10.34], [-4.44, 3.74, 11.24], [-2.96, 6.04, 11.75], [-1.48, 6.88, 12.65], [-2.96, 7.78, 13.55], [-1.48, 5.49, 14.05], [-2.96, 4.59, 14.95], [-4.44, 3.69, 15.85], [-2.96, 5.98, 16.34], [-1.48, 6.88, 17.24], [-2.96, 7.78, 18.14], [-1.48, 5.49, 18.64], [-2.96, 4.59, 19.54], [-4.43, 3.66, 20.43], [-2.94, 5.91, 21.04], [-1.48, 7.04, 21.9], [-2.99, 7.84, 22.69], [-1.52, 5.72, 23.47], [-3.03, 4.64, 24.37], [-1.5, 8.0, 24.94], [-0.0, 1.71, 7.12], [-4.44, 6.8, 8.1], [0.0, 3.41, 8.88], [-4.44, 5.59, 9.47], [-2.97, 9.14, 10.34], [1.48, 3.74, 11.24], [0.0, 1.45, 11.75], [1.48, 2.29, 12.65], [0.0, 3.19, 13.55], [-4.44, 5.49, 14.05], [0.0, 0.0, 14.95], [1.48, 3.69, 15.85], [0.0, 1.4, 16.34], [1.48, 2.29, 17.24], [0.0, 3.19, 18.14], [-4.44, 5.49, 18.64], [0.0, 0.0, 19.54], [1.48, 3.64, 20.43], [0.02, 1.33, 20.98], [-4.4, 6.83, 21.78], [-0.02, 3.21, 22.62], [-4.52, 5.74, 23.62], [-2.99, 9.1, 24.25], [1.27, 3.81, 24.98], [-0.0, 6.3, 7.12], [-1.48, 2.21, 8.1], [-2.95, 3.41, 8.88], [1.48, 5.59, 9.47], [-0.01, 4.55, 10.34], [-1.48, 3.74, 11.24], [0.0, 6.04, 11.75], [-1.48, 2.29, 12.65], [-2.96, 3.19, 13.55], [1.48, 5.49, 14.05], [0.0, 4.59, 14.95], [-1.48, 3.69, 15.85], [0.0, 5.98, 16.34], [-1.48, 2.29, 17.24], [-2.96, 3.19, 18.14], [1.48, 5.49, 18.64], [0.0, 4.59, 19.54], [-1.49, 3.63, 20.39], [-0.05, 5.9, 21.07], [-1.53, 2.3, 21.77], [-2.92, 3.28, 22.75], [1.56, 5.63, 23.29], [0.05, 4.65, 23.69], [-1.26, 3.99, 25.12], [1.37, 4.48, 37.6], [-1.69, 3.41, 37.6], [-3.11, 6.24, 37.69], [-4.61, 3.95, 37.53], [0.62, 1.66, 36.49], [-0.94, 6.22, 36.49], [-3.13, 4.55, 35.06], [-3.11, 7.91, 35.07], [-1.65, 1.64, 35.11], [-0.16, 3.93, 35.1], [-0.89, 6.22, 33.73], [0.56, 1.65, 33.74], [1.31, 4.52, 32.41], [-1.65, 3.35, 32.41], [-3.12, 6.23, 32.41], [-4.6, 3.94, 32.41], [0.57, 1.64, 31.06], [-0.9, 6.23, 31.06], [-3.12, 4.52, 29.72], [-3.12, 7.95, 29.71], [-1.64, 1.65, 29.72], [-0.16, 3.94, 29.72], [-0.88, 6.21, 28.39], [0.55, 1.67, 28.37], [1.39, 4.56, 27.02], [-1.67, 3.33, 27.07], [-3.13, 6.18, 27.1], [-4.61, 3.94, 26.96], [0.76, 1.95, 25.71], [-1.24, 6.14, 25.59]], "largest_force_eV_per_A": 0.078}, "notes_on_the_results": {"warnings": ["The Fermi level has reached r²SCAN's own conduction band, whose carriers hold it back, so the barriers are less sure. The edges are read just behind the relaxed atoms."]}, "run_times": ["structure search with the learned potential PET-MAD and D3 (102 atoms): 296 s on 16 vCPUs (AMD EPYC).", "r²SCAN+rVV10 potentials and edges of a bulk crystal in our DFT code (6 atoms): 4 s on 16 vCPUs (AMD EPYC).", "HSE06 band edges of a bulk crystal in our DFT code (6 atoms): 6 s on 16 vCPUs (AMD EPYC).", "r²SCAN+rVV10 relaxation of a slab in our DFT code, 7 runs (30 to 102 atoms): 58 to 454 s each on 16 vCPUs (AMD EPYC, Intel Xeon).", "r²SCAN+rVV10 single point of a slab in our DFT code, 7 runs (30 to 102 atoms): 20 to 190 s each on 16 vCPUs (AMD EPYC, Intel Xeon)."]}